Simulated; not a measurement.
{"series": "Wet etching by HO₂⁻, as an oxidant, with 3 further water molecules: MF₃–M′H₃", "what_changes": "the elements M and M′", "about": "These values are gathered from the members' own records, and the series may have further members that aren't given here. A pair of members is compared in the methods that have both. The methods disagree on it if two put it in opposite orders, each by more than any stated margin, and it's otherwise too close to tell if one is within that margin. Signs are counted likewise. A percentage is null where the mean size is within the margin. Agreement between methods doesn't show that they're right.", "quantities": [{"quantity": "the free-energy barrier at 25 °C, in kJ/mol, as the largest rise from the separate reactants, their complex or an intermediate", "methods_and_checks": ["Each cluster is a free molecule, whose name gives the bond that breaks after a dash, or as atoms 1 and 2 of its SMILES, and one step's rate isn't a film's etch rate. The functionals' values are def2-TZVPD single points by PySCF 2.15.1, in SMD water unless another continuum is named, on B3LYP-D4's structures, which a learned potential proposed, and with B3LYP-D4's vibrations. Any CCSD(T) is Psi4 1.11's DLPNO, with MP2's correction to the basis limit and ωB97M-V's solvation. The separate reactants are the cluster alone, and the etchant with its waters, each at 1 mol/L but for water, which is pure. Every method's barrier is along the path whose top is the lowest found by ωB97M-V, though it may start from a minimum beside that path, and every method's highest free energy is on that same path, which needn't be the lowest by the other methods. These calculations missed their check against measurements. ωB97M-V's barriers are 13 kJ/mol (17%) off on average for molecules in water, and order 49 of 53 clearly different pairs rightly, but its differences are about as far off as the measured ones are large. Against films' etch rates it's 27 kJ/mol (30%) off for Si, Ge and their compounds, and 44 (54%) too low for metals' oxides. It orders only 24 of 35 clear pairs of films rightly, and wrongly makes nitride faster than silica in dilute HF, and Ge slower than Si in H₂O₂.", "In our oxidations by peroxides, ωB97M-V is on average 14 kJ/mol (about 12% of the barrier) above CCSD(T) at 100 highest saddles whose O–O is over 1.7 Å, by up to 49, but on average level with it at 292 shorter ones. So a barrier with a long O–O is probably too high, and its choice between two mechanisms with unlike O–O lengths is unreliable.", "The products' complex is the lowest oxidised form that was found, which may lie further steps beyond the last saddle."], "members": [{"member": "SiF₃–SiH₃", "note": "Oxidation in several steps.", "ωB97M-V": 66.2, "PBE0-D3(BJ)": 62.5, "r²SCAN-D4": 48.1, "LC-ωPBE-D3(BJ)": 70.8, "CCSD(T)": 77.2, "ωB97M-V in C-PCM": 70.3}, {"member": "SiF₃–GeH₃", "note": "Oxidation in several steps. Its record lists a doubt.", "ωB97M-V": 43.4, "PBE0-D3(BJ)": 37.0, "r²SCAN-D4": 30.7, "LC-ωPBE-D3(BJ)": 62.6, "ωB97M-V in C-PCM": 42.8}, {"member": "GeF₃–SiH₃", "note": "Oxidation in several steps. Its record lists a doubt.", "ωB97M-V": 78.1, "PBE0-D3(BJ)": 56.2, "r²SCAN-D4": 22.6, "LC-ωPBE-D3(BJ)": 89.7, "ωB97M-V in C-PCM": 73.0}, {"member": "GeF₃–GeH₃", "note": "Oxidation in several steps. Its record lists a doubt.", "ωB97M-V": 91.4, "PBE0-D3(BJ)": 85.1, "r²SCAN-D4": 80.9, "LC-ωPBE-D3(BJ)": 124.5, "ωB97M-V in C-PCM": 87.1}, {"member": "SiF₃–SnH₃", "note": "Oxidation in several steps.", "ωB97M-V": 41.3, "PBE0-D3(BJ)": 43.4, "LC-ωPBE-D3(BJ)": 59.1, "ωB97M-V in C-PCM": 43.5}, {"member": "GeF₃–SnH₃", "note": "Oxidation in several steps. Its record lists a doubt.", "ωB97M-V": 81.8, "PBE0-D3(BJ)": 71.5, "r²SCAN-D4": 69.9, "LC-ωPBE-D3(BJ)": 105.7, "ωB97M-V in C-PCM": 89.2}]}, {"quantity": "the path's highest free energy above the separate reactants at 25 °C, in kJ/mol", "methods_and_checks": ["Each cluster is a free molecule, whose name gives the bond that breaks after a dash, or as atoms 1 and 2 of its SMILES, and one step's rate isn't a film's etch rate. The functionals' values are def2-TZVPD single points by PySCF 2.15.1, in SMD water unless another continuum is named, on B3LYP-D4's structures, which a learned potential proposed, and with B3LYP-D4's vibrations. Any CCSD(T) is Psi4 1.11's DLPNO, with MP2's correction to the basis limit and ωB97M-V's solvation. The separate reactants are the cluster alone, and the etchant with its waters, each at 1 mol/L but for water, which is pure. Every method's barrier is along the path whose top is the lowest found by ωB97M-V, though it may start from a minimum beside that path, and every method's highest free energy is on that same path, which needn't be the lowest by the other methods. These calculations missed their check against measurements. ωB97M-V's barriers are 13 kJ/mol (17%) off on average for molecules in water, and order 49 of 53 clearly different pairs rightly, but its differences are about as far off as the measured ones are large. Against films' etch rates it's 27 kJ/mol (30%) off for Si, Ge and their compounds, and 44 (54%) too low for metals' oxides. It orders only 24 of 35 clear pairs of films rightly, and wrongly makes nitride faster than silica in dilute HF, and Ge slower than Si in H₂O₂.", "In our oxidations by peroxides, ωB97M-V is on average 14 kJ/mol (about 12% of the barrier) above CCSD(T) at 100 highest saddles whose O–O is over 1.7 Å, by up to 49, but on average level with it at 292 shorter ones. So a barrier with a long O–O is probably too high, and its choice between two mechanisms with unlike O–O lengths is unreliable.", "The products' complex is the lowest oxidised form that was found, which may lie further steps beyond the last saddle."], "members": [{"member": "SiF₃–SiH₃", "ωB97M-V": 43.5, "PBE0-D3(BJ)": 50.0, "r²SCAN-D4": 40.8, "LC-ωPBE-D3(BJ)": 50.6, "CCSD(T)": 55.3, "ωB97M-V in C-PCM": 45.1}, {"member": "SiF₃–GeH₃", "ωB97M-V": 32.3, "PBE0-D3(BJ)": 37.0, "r²SCAN-D4": 30.7, "LC-ωPBE-D3(BJ)": 37.9, "ωB97M-V in C-PCM": 37.8}, {"member": "GeF₃–SiH₃", "ωB97M-V": 20.2, "PBE0-D3(BJ)": 25.4, "r²SCAN-D4": 19.1, "LC-ωPBE-D3(BJ)": 26.5, "ωB97M-V in C-PCM": 17.4}, {"member": "GeF₃–GeH₃", "ωB97M-V": 37.3, "PBE0-D3(BJ)": 44.0, "r²SCAN-D4": 32.4, "LC-ωPBE-D3(BJ)": 82.9, "ωB97M-V in C-PCM": 31.1}, {"member": "SiF₃–SnH₃", "ωB97M-V": 32.9, "PBE0-D3(BJ)": 38.7, "r²SCAN-D4": 31.3, "LC-ωPBE-D3(BJ)": 37.5, "ωB97M-V in C-PCM": 33.2}, {"member": "GeF₃–SnH₃", "ωB97M-V": 67.8, "PBE0-D3(BJ)": 71.5, "r²SCAN-D4": 69.9, "LC-ωPBE-D3(BJ)": 86.0, "ωB97M-V in C-PCM": 89.2}], "agreement": {"margin": 4.0, "all methods": {"on_each_member's_sign": {"agree": 6, "disagree": 0}, "on_each_pair's_order": {"agree": 10, "disagree": 2, "too_close_to_tell": 3}}, "PBE0-D3(BJ) against ωB97M-V": {"on_each_member's_sign": {"agree": 6, "disagree": 0}, "on_each_pair's_order": {"agree": 14, "disagree": 0, "too_close_to_tell": 1}, "mean_difference": 5.43, "mean_absolute_difference_as_percent_of_the_mean_size": 13.9, "mean_absolute_difference_in_changes_between_members_as_percent_of_their_mean_size": 7.6}, "r²SCAN-D4 against ωB97M-V": {"on_each_member's_sign": {"agree": 6, "disagree": 0}, "on_each_pair's_order": {"agree": 12, "disagree": 0, "too_close_to_tell": 3}, "mean_difference": -1.63, "mean_absolute_difference_as_percent_of_the_mean_size": 6.0, "mean_absolute_difference_in_changes_between_members_as_percent_of_their_mean_size": 14.4}, "LC-ωPBE-D3(BJ) against ωB97M-V": {"on_each_member's_sign": {"agree": 6, "disagree": 0}, "on_each_pair's_order": {"agree": 12, "disagree": 1, "too_close_to_tell": 2}, "mean_difference": 14.6, "mean_absolute_difference_as_percent_of_the_mean_size": 37.4, "mean_absolute_difference_in_changes_between_members_as_percent_of_their_mean_size": 88.3}, "ωB97M-V in C-PCM against ωB97M-V": {"on_each_member's_sign": {"agree": 6, "disagree": 0}, "on_each_pair's_order": {"agree": 12, "disagree": 1, "too_close_to_tell": 2}, "mean_difference": 3.3, "mean_absolute_difference_as_percent_of_the_mean_size": 16.2, "mean_absolute_difference_in_changes_between_members_as_percent_of_their_mean_size": 59.5}}}]}